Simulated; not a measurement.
{"series": "Pt clusters on a free monolayer of MoS₂, with one top S in 16 missing", "what_changes": "the number of atoms", "about": "These values are gathered from the members' own records, and the series may have further members that aren't given here. A pair of members is compared in the methods that have both. The methods disagree on it if two put it in opposite orders, each by more than any stated margin, and it's otherwise too close to tell if one is within that margin. Signs are counted likewise. A percentage is null where the mean size is within the margin. Agreement between methods doesn't show that they're right.", "quantities": [{"quantity": "binding of the last atom, against a lone adatom, in eV", "methods_and_checks": ["Slab DFT in our DFT code, on the lowest flat and heaped clusters that a search with learned potentials and DFT found. Each semilocal method relaxed those, and any hybrid's or VASP's values are single points. A positive binding is a gain. One that breaks or much stretches a bond of the slab counts as reacted, and is used only where no other was found, or where most clusters react. A cluster is heaped if an atom sits on top of others, or stands over 1.2 Å above one and clearly further from the slab, so an upright one counts. Any other is called flat, and can be tilted, puckered or even three-dimensional. Either may be a saddle. This method missed our own marks against measurements. In r²SCAN+rVV10, dimers' binding on metals had a median error of 47% (0.09 eV; always guessing the measured median gives 34%), too strong in 6 of 14, with the right sign in 10 of 11 changes over 0.1 eV. Lone atoms' binding, nearly all on metals, had a median error of 26% (0.53 eV; always guessing the measured median gives 15%), too strong in 21 of 26, with the right sign in 48 of 62 changes over 0.1 eV. Whether the flat cluster of six is the lower gave the observed wetting in 50 of 59 pairs, and wrongly said 'wets' in 9 and 'does not wet' in 0, while guessing that metals alone are wetted gets 50. No nitride, silica or passivated face was among these. The search can miss a form's lowest cluster, and the slab, its mesh or a sheet's cell can be too small. A search of twice the effort from another seed, on 25 random pairs whose surface mostly stays intact, ended over 0.1 eV lower for 8 of 129 structures and as much higher for 1 (by at most 1.2 eV, or 11% of that one's binding against free atoms). It found 6 forms that the first hadn't, and missed 3. With a denser mesh (and a metal one layer thicker) or a wider sheet, the binding per atom of 12 clusters of four against free atoms moved by at most 0.09 eV (2%). Heaped less flat moved by at most 0.11 eV (10% of its mean size), but for one case whose new search missed the lowest heap, by 2.0 eV."], "members": [{"member": "2 atoms", "note": "The lone adatom sits in the cell's one vacancy, so a binding against lone adatoms or smaller clusters sets one cluster on one vacancy against parts that each have their own. It's far weaker than the binding of an atom that arrives over the perfect sheet, and a negative value doesn't mean that the atoms repel. Its flat form's atoms differ in height by 1.6 Å, so that form isn't a level layer. Its own record lists doubts.", "r²SCAN+rVV10": -2.37, "PBEsol": -2.34, "rev-vdW-DF2": -2.29, "HSE06+D3(BJ)": -2.56}, {"member": "3 atoms", "note": "The lone adatom sits in the cell's one vacancy, so a binding against lone adatoms or smaller clusters sets one cluster on one vacancy against parts that each have their own. It's far weaker than the binding of an atom that arrives over the perfect sheet, and a negative value doesn't mean that the atoms repel. Its own record lists doubts.", "r²SCAN+rVV10": -1.15, "PBEsol": -0.76, "rev-vdW-DF2": -1.25}, {"member": "4 atoms", "note": "The lone adatom sits in the cell's one vacancy, so a binding against lone adatoms or smaller clusters sets one cluster on one vacancy against parts that each have their own. It's far weaker than the binding of an atom that arrives over the perfect sheet, and a negative value doesn't mean that the atoms repel. Its flat form's atoms differ in height by 1.8 Å, so that form isn't a level layer. Its own record lists doubts.", "r²SCAN+rVV10": -1.09, "PBEsol": -1.03, "rev-vdW-DF2": -0.99}, {"member": "5 atoms", "note": "The lone adatom sits in the cell's one vacancy, so a binding against lone adatoms or smaller clusters sets one cluster on one vacancy against parts that each have their own. It's far weaker than the binding of an atom that arrives over the perfect sheet, and a negative value doesn't mean that the atoms repel. Its flat form's atoms differ in height by 1.7 Å, so that form isn't a level layer. Its own record lists doubts.", "r²SCAN+rVV10": -1.09, "PBEsol": -1.53, "rev-vdW-DF2": -1.16}, {"member": "6 atoms", "note": "The lone adatom sits in the cell's one vacancy, so a binding against lone adatoms or smaller clusters sets one cluster on one vacancy against parts that each have their own. It's far weaker than the binding of an atom that arrives over the perfect sheet, and a negative value doesn't mean that the atoms repel. Its flat form's atoms differ in height by 2.0 Å, so that form isn't a level layer. Its own record lists doubts.", "r²SCAN+rVV10": -1.03, "PBEsol": -0.97, "rev-vdW-DF2": -1.04}], "agreement": {"margin": 0.05, "all methods": {"on_each_member's_sign": {"agree": 5, "disagree": 0}, "on_each_pair's_order": {"agree": 5, "disagree": 3, "too_close_to_tell": 2}}, "PBEsol against r²SCAN+rVV10": {"on_each_member's_sign": {"agree": 5, "disagree": 0}, "on_each_pair's_order": {"agree": 6, "disagree": 3, "too_close_to_tell": 1}, "mean_difference": 0.02, "mean_absolute_difference_as_percent_of_the_mean_size": 14.6, "mean_absolute_difference_in_changes_between_members_as_percent_of_their_mean_size": 61.7}, "rev-vdW-DF2 against r²SCAN+rVV10": {"on_each_member's_sign": {"agree": 5, "disagree": 0}, "on_each_pair's_order": {"agree": 8, "disagree": 0, "too_close_to_tell": 2}, "mean_difference": 0.0, "mean_absolute_difference_as_percent_of_the_mean_size": 5.3, "mean_absolute_difference_in_changes_between_members_as_percent_of_their_mean_size": 20.1}}}, {"quantity": "energy per atom over the bulk metal, in eV", "methods_and_checks": ["Slab DFT in our DFT code, on the lowest flat and heaped clusters that a search with learned potentials and DFT found. Each semilocal method relaxed those, and any hybrid's or VASP's values are single points. A positive binding is a gain. One that breaks or much stretches a bond of the slab counts as reacted, and is used only where no other was found, or where most clusters react. A cluster is heaped if an atom sits on top of others, or stands over 1.2 Å above one and clearly further from the slab, so an upright one counts. Any other is called flat, and can be tilted, puckered or even three-dimensional. Either may be a saddle. This method missed our own marks against measurements. In r²SCAN+rVV10, dimers' binding on metals had a median error of 47% (0.09 eV; always guessing the measured median gives 34%), too strong in 6 of 14, with the right sign in 10 of 11 changes over 0.1 eV. Lone atoms' binding, nearly all on metals, had a median error of 26% (0.53 eV; always guessing the measured median gives 15%), too strong in 21 of 26, with the right sign in 48 of 62 changes over 0.1 eV. Whether the flat cluster of six is the lower gave the observed wetting in 50 of 59 pairs, and wrongly said 'wets' in 9 and 'does not wet' in 0, while guessing that metals alone are wetted gets 50. No nitride, silica or passivated face was among these. The search can miss a form's lowest cluster, and the slab, its mesh or a sheet's cell can be too small. A search of twice the effort from another seed, on 25 random pairs whose surface mostly stays intact, ended over 0.1 eV lower for 8 of 129 structures and as much higher for 1 (by at most 1.2 eV, or 11% of that one's binding against free atoms). It found 6 forms that the first hadn't, and missed 3. With a denser mesh (and a metal one layer thicker) or a wider sheet, the binding per atom of 12 clusters of four against free atoms moved by at most 0.09 eV (2%). Heaped less flat moved by at most 0.11 eV (10% of its mean size), but for one case whose new search missed the lowest heap, by 2.0 eV."], "members": [{"member": "2 atoms", "note": "Its flat form's atoms differ in height by 1.6 Å, so that form isn't a level layer. Its own record lists doubts.", "r²SCAN+rVV10": 1.48, "PBEsol": 1.45, "rev-vdW-DF2": 1.35}, {"member": "3 atoms", "note": "Its own record lists doubts.", "r²SCAN+rVV10": 1.47, "PBEsol": 1.32, "rev-vdW-DF2": 1.38}, {"member": "4 atoms", "note": "Its flat form's atoms differ in height by 1.8 Å, so that form isn't a level layer. Its own record lists doubts.", "r²SCAN+rVV10": 1.45, "PBEsol": 1.32, "rev-vdW-DF2": 1.34}, {"member": "5 atoms", "note": "Its flat form's atoms differ in height by 1.7 Å, so that form isn't a level layer. Its own record lists doubts.", "r²SCAN+rVV10": 1.44, "PBEsol": 1.42, "rev-vdW-DF2": 1.34}, {"member": "6 atoms", "note": "Its flat form's atoms differ in height by 2.0 Å, so that form isn't a level layer. Its own record lists doubts.", "r²SCAN+rVV10": 1.42, "PBEsol": 1.39, "rev-vdW-DF2": 1.33}], "agreement": {"margin": 0.04, "all methods": {"on_each_member's_sign": {"agree": 5, "disagree": 0}, "on_each_pair's_order": {"agree": 0, "disagree": 1, "too_close_to_tell": 9}}, "PBEsol against r²SCAN+rVV10": {"on_each_member's_sign": {"agree": 5, "disagree": 0}, "on_each_pair's_order": {"agree": 1, "disagree": 1, "too_close_to_tell": 8}, "mean_difference": -0.072, "mean_absolute_difference_as_percent_of_the_mean_size": 5.0, "mean_absolute_difference_in_changes_between_members_as_percent_of_their_mean_size": null}, "rev-vdW-DF2 against r²SCAN+rVV10": {"on_each_member's_sign": {"agree": 5, "disagree": 0}, "on_each_pair's_order": {"agree": 1, "disagree": 0, "too_close_to_tell": 9}, "mean_difference": -0.104, "mean_absolute_difference_as_percent_of_the_mean_size": 7.2, "mean_absolute_difference_in_changes_between_members_as_percent_of_their_mean_size": null}}}, {"quantity": "heaped less flat, for the whole cluster (positive if flat is lower), in eV", "methods_and_checks": ["Slab DFT in our DFT code, on the lowest flat and heaped clusters that a search with learned potentials and DFT found. Each semilocal method relaxed those, and any hybrid's or VASP's values are single points. A positive binding is a gain. One that breaks or much stretches a bond of the slab counts as reacted, and is used only where no other was found, or where most clusters react. A cluster is heaped if an atom sits on top of others, or stands over 1.2 Å above one and clearly further from the slab, so an upright one counts. Any other is called flat, and can be tilted, puckered or even three-dimensional. Either may be a saddle. This method missed our own marks against measurements. In r²SCAN+rVV10, dimers' binding on metals had a median error of 47% (0.09 eV; always guessing the measured median gives 34%), too strong in 6 of 14, with the right sign in 10 of 11 changes over 0.1 eV. Lone atoms' binding, nearly all on metals, had a median error of 26% (0.53 eV; always guessing the measured median gives 15%), too strong in 21 of 26, with the right sign in 48 of 62 changes over 0.1 eV. Whether the flat cluster of six is the lower gave the observed wetting in 50 of 59 pairs, and wrongly said 'wets' in 9 and 'does not wet' in 0, while guessing that metals alone are wetted gets 50. No nitride, silica or passivated face was among these. The search can miss a form's lowest cluster, and the slab, its mesh or a sheet's cell can be too small. A search of twice the effort from another seed, on 25 random pairs whose surface mostly stays intact, ended over 0.1 eV lower for 8 of 129 structures and as much higher for 1 (by at most 1.2 eV, or 11% of that one's binding against free atoms). It found 6 forms that the first hadn't, and missed 3. With a denser mesh (and a metal one layer thicker) or a wider sheet, the binding per atom of 12 clusters of four against free atoms moved by at most 0.09 eV (2%). Heaped less flat moved by at most 0.11 eV (10% of its mean size), but for one case whose new search missed the lowest heap, by 2.0 eV."], "members": [{"member": "3 atoms", "note": "Its own record lists doubts.", "r²SCAN+rVV10": 0.78, "PBEsol": 1.1, "rev-vdW-DF2": 0.53}, {"member": "4 atoms", "note": "Its flat form's atoms differ in height by 1.8 Å, so that form isn't a level layer. Its own record lists doubts.", "r²SCAN+rVV10": -1.05, "PBEsol": -1.45, "rev-vdW-DF2": -1.08, "HSE06+D3(BJ)": -0.63}, {"member": "5 atoms", "note": "Its flat form's atoms differ in height by 1.7 Å, so that form isn't a level layer. Its own record lists doubts.", "r²SCAN+rVV10": -1.53, "PBEsol": -1.25, "rev-vdW-DF2": -1.42}, {"member": "6 atoms", "note": "Its flat form's atoms differ in height by 2.0 Å, so that form isn't a level layer. Its own record lists doubts.", "r²SCAN+rVV10": -2.07, "PBEsol": -2.01, "rev-vdW-DF2": -1.91, "HSE06+D3(BJ)": -2.23}], "agreement": {"margin": 0.05, "all methods": {"on_each_member's_sign": {"agree": 4, "disagree": 0}, "on_each_pair's_order": {"agree": 5, "disagree": 1}}, "PBEsol against r²SCAN+rVV10": {"on_each_member's_sign": {"agree": 4, "disagree": 0}, "on_each_pair's_order": {"agree": 5, "disagree": 1}, "mean_difference": 0.065, "mean_absolute_difference_as_percent_of_the_mean_size": 19.5, "mean_absolute_difference_in_changes_between_members_as_percent_of_their_mean_size": 26.4}, "rev-vdW-DF2 against r²SCAN+rVV10": {"on_each_member's_sign": {"agree": 4, "disagree": 0}, "on_each_pair's_order": {"agree": 6, "disagree": 0}, "mean_difference": -0.0025, "mean_absolute_difference_as_percent_of_the_mean_size": 10.1, "mean_absolute_difference_in_changes_between_members_as_percent_of_their_mean_size": 15.2}, "HSE06+D3(BJ) against r²SCAN+rVV10": {"on_each_member's_sign": {"agree": 2, "disagree": 0}, "on_each_pair's_order": {"agree": 1, "disagree": 0}, "mean_difference": 0.13, "mean_absolute_difference_as_percent_of_the_mean_size": 18.6, "mean_absolute_difference_in_changes_between_members_as_percent_of_their_mean_size": 56.9}}}]}